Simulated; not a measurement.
{"formula": "CsCeAuTe3", "space_group": "Cmcm", "property": "orbital make-up of the electronic states", "method": {"name": "r²SCAN+rVV10, with Löwdin's projections of the states", "program": "our DFT code", "known_error": "In our tests on 61 crystals, our DFT code and VASP agreed within 0.05 eV on a centre and 1 point on a share nine times in ten, but another choice of orbitals often changes a share by 10 to 60% of itself, and typically moves a centre by 0.1 eV, or by 0.3 for an early metal's d and 0.7 for a metal's p."}, "notes": ["Our DFT code projects the states on free atoms' orbitals, made orthogonal by Löwdin's method, and our own script averages over energy, so counts and shares are approximate.", "A shell's centre is the mean energy of the middle 80% of its filled states, over all its element's atoms, and its marks are the means around their 10% and 90% points. Its count includes its share of the bonds, so a formally empty shell has one too.", "Energies are from the valence-band top, and states are counted down to −12 eV, or −17 for Cs 5p, Ce 5d, Te 5s and Te 5p. A shell may have gaps between its marks, so its centre is a mean and needn't be a level. Weight in a distant band can pull a mark far out, and the centre too.", "The shares of the highest filled and the lowest empty state are means over any states that are degenerate with them. Those within 0.3 eV can differ, since a flatter band nearby can outweigh that state.", "The rest of the states lies in shells that aren't named, such as most elements' outer s, or in no orbital, as between the atoms. Most metals' empty p shells aren't projected on, so their neighbours' counts and shares take in part of that weight.", "The empty d shell of Cs isn't projected on, so the other atoms' shares take in part of that weight.", "The d shell of Ce is wide enough to take in part of the neighbours' states, so its weight in the filled states can be too high.", "The remaining notes are on the crystal's structure and ground state.", "r²SCAN leaves the 4f electron of trivalent Ce at the Fermi level, which can make an insulator a metal. A partly filled 4f shell has several states in r²SCAN, and a calculation can end in one that is up to 0.1 eV per atom above the lowest.", "Without spin–orbit coupling, a narrow gap in r²SCAN+rVV10 of a compound of Sb, Te, Hg or Tl can be too wide as well as too narrow.", "With spin–orbit coupling a gap in r²SCAN+rVV10 is usually too narrow, so it needn't be nearer the real one than the gap without."], "caution": "The crystal's structure or ground state is in some doubt; see the notes after the results.", "values": {"filled_shells": {"Cs 5p": {"electrons_per_atom": 6.0, "centre_eV": -8.56, "lower_mark_eV": -8.8, "upper_mark_eV": -8.4}, "Ce 5d": {"electrons_per_atom": 2.3, "centre_eV": null, "lower_mark_eV": null, "upper_mark_eV": -1.0}, "Ce 4f": {"electrons_per_atom": 1.1, "centre_eV": -0.71, "lower_mark_eV": -1.7, "upper_mark_eV": -0.2}, "Au 5d": {"electrons_per_atom": 9.7, "centre_eV": -3.91, "lower_mark_eV": -4.5, "upper_mark_eV": -1.6}, "Te 5s": {"electrons_per_atom": 1.7, "centre_eV": -10.67, "lower_mark_eV": -11.2, "upper_mark_eV": -8.2}, "Te 5p": {"electrons_per_atom": 4.5, "centre_eV": -2.01, "lower_mark_eV": -4.4, "upper_mark_eV": -0.6}}, "shares_within_0.3_eV_of_the_valence_band_top_percent": {"Te 5p": 49, "Ce 4f": 31, "Au 5d": 14, "Ce 5d": 4, "the rest": 2}, "shares_within_0.3_eV_of_the_conduction_band_bottom_percent": {"Ce 4f": 96, "Te 5p": 2, "Ce 5d": 1, "the rest": 1}, "shares_of_the_highest_filled_state_percent": {"Ce 4f": 50, "Te 5p": 38, "Au 5d": 11, "the rest": 1}, "shares_of_the_lowest_empty_state_percent": {"Ce 4f": 99, "the rest": 1}}, "structure": {"cell": {"a": 4.434, "b": 16.699, "c": 11.461}, "sites": [["Cs", "4c", 0, 0.251, 0.25], ["Ce", "4a", 0, 0, 0], ["Au", "4c", 0, 0.5379, 0.25], ["Te", "4c", 0, 0.9354, 0.25], ["Te", "8f", 0, 0.3743, 0.5483]], "relaxed_in": "r²SCAN+rVV10", "starting_structure": "a guess, made by putting other elements into another crystal's structure, and relaxing or resizing it with learned potentials"}, "ground_state": {"method": "r²SCAN+rVV10", "program": "our DFT code", "energy_above_hull_meV_per_atom": 1, "magnetic_order": "none"}, "notes_on_the_results": {"notes": ["Part of Ce 5d lies far down, among the s bands, which pull its lower mark down to −9.3 eV, and can pull its centre too, which comes out at −2.82 eV, so neither is given as a value.", "The highest energy at which Cs 5p holds most of the states is −8.40 eV, and the next band begins 3.25 eV above that.", "These states are calculated without spin–orbit coupling, which would split Au 5d, Ce 4f, Cs 5p and Te 5p.", "The remaining notes are on the crystal's structure and ground state.", "Its Ce comes out tetravalent, with no moment, which is doubtful in a compound without N, O, F or Cl: in our tests Ce was trivalent in all 30 such compounds that had a gap and a measured structure, though most of their formulas ask for that. So the real crystal, if it exists, may have moments on Ce, and then a narrower gap or none, whatever the method's usual error."]}, "run_times": {"this_property": ["Our DFT code, r²SCAN+rVV10 single point with density of states (12 atoms, 147 k-points, 845-point k-mesh for the density of states): 2.0 min on 16 vCPUs (Intel Xeon)."]}}